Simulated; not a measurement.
{"formula": "SrDyAl3O7", "space_group": "Cmm2", "property": "effective masses", "method": {"name": "r²SCAN without spin–orbit coupling or phonons, as the bare bands' conductivity masses, averaged over each edge's carriers at 300 K", "program": "Our DFT code and BoltzTraP2 26.3.1"}, "notes": ["A carrier's mass is the harmonic mean over directions.", "The distance to the next band is the least at one k-point, among the states within 0.1 eV of the edge.", "Real 4f levels, which are left out, can lie within the gap, and then take the place of a band edge.", "Values are capped at 50 mₑ. A heavier mass is only rough, and the interpolation's noise can make it far too light.", "Coordinates of k are in the reciprocal axes of the conventional cell.", "The remaining notes are on the crystal's structure and ground state.", "Dy is calculated as trivalent, with its 4f electrons held in the core, so their moment and levels are left out. Its PAW file is pslibrary's, regenerated with an added f projector that was set by agreement with VASP.", "The gap in r²SCAN is usually too narrow, but the 4f levels that are left out, above all Pr's and Tb's, can really lie inside a wide gap, and make the real one narrower still."], "caution": "Some of these results are doubtful; see the notes after them.", "structure": {"cell": {"a": 10.895, "b": 11.104, "c": 5.114}, "sites": [["Sr", "4e", 0, 0.161, 0], ["Dy", "4d", 0.3408, 0, 0.0276], ["Al", "4c", 0.25, 0.25, 0.5], ["Al", "4d", 0.15, 0, 0.47], ["Al", "4e", 0, 0.3602, 0.55], ["O", "2a", 0, 0, 0.3582], ["O", "2b", 0, 0.5, 0.7135], ["O", "4d", 0.1629, 0, 0.8055], ["O", "4e", 0, 0.3747, 0.2107], ["O", "8f", 0.1257, 0.2898, 0.6958], ["O", "8f", 0.2208, 0.1219, 0.3031]], "relaxed_in": "r²SCAN", "starting_structure": "a guess, made by putting other elements into another crystal's structure, and relaxing or resizing it with learned potentials"}, "values": {"electron_mass_mₑ": 0.46, "electron_masses_by_direction_mₑ": {"along b": 0.45, "along a": 0.45, "along c": 0.5}, "electron_density_of_states_mass_mₑ": 0.46, "effective_density_of_conduction_states_at_300_K_per_cm3": 7.7e+18, "conduction_bottom_at": "Γ", "distance_to_the_next_conduction_band_eV": 1.13, "hole_mass_mₑ": 5.9, "hole_masses_by_direction_mₑ": {"along c": 2.8, "along b": 7.5, "along a": "over 50"}, "hole_density_of_states_mass_mₑ": 8.0, "effective_density_of_valence_states_at_300_K_per_cm3": 5.7e+20, "valence_top_at": "near k = (0.43, 0, 0.5)", "distance_to_the_next_valence_band_eV": 0.03}, "ground_state": {"method": "r²SCAN", "program": "our DFT code", "energy_above_hull_meV_per_atom": 23, "magnetic_order_without_4f_moments": "none"}, "notes_on_the_results": {"notes": ["Holes, whose edge lies at a point near k = (0.43, 0, 0.5): 2.75 mₑ along c, 7.55 along b and 93 along a, with a harmonic mean of 5.91. Their density-of-states mass, with all bands and valleys, is 7.98 mₑ. At the edge's own wavevector, the next band lies 0.18 eV lower. Among the states within 0.1 eV of the edge, that vertical distance falls to about 0.03 eV."], "on_the_method": {"known_error": "We have no test on bands as narrow as its holes', whose masses depend strongly on the functional, and whose real carriers often hop as small polarons."}}, "run_times": {"this_property": ["Our DFT code, r²SCAN single point with band energies, 6 runs (24 atoms, 32 k-points): from 7 s (bands at 39 k-points) to 36 s (bands at 320 k-points) on 16 vCPUs, summing to 1.8 min.", "Our DFT code, r²SCAN single point with band energies (24 atoms, 32 k-points, bands at 1 k-point): 8 s on 4 vCPUs (AMD EPYC).", "BoltzTraP2, band interpolation and Boltzmann transport (24 atoms, 7 bands, 315 irreducible k-points): 13 s on 4 vCPUs (AMD EPYC).", "Together these used 30 vCPU-minutes."]}}